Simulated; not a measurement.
{"formula": "BaLaBi2Se6", "space_group": "P2_1/c", "property": "band gap", "method": {"name": "HSE06, without phonons or spin–orbit coupling, but for the values that name the coupling", "program": "dft", "known_error": "In our tests on 56 compounds of Tl, Pb or Bi, HSE06 without spin–orbit coupling missed the measured gap by 0.5 eV on average, and was usually too wide."}, "notes": ["HSE06's band edges were sought on its k-mesh, at points where the ground state's bands lie at or near their edges, and where its own levels pointed to a narrower gap. So a place that symmetry doesn't fix is usually taken from those bands, and is only rough.", "The change that spin–orbit coupling makes to the gap is from HSE06 made self-consistent with it.", "HSE06's band edges weren't searched for again with the coupling, so its gap with that may really be narrower.", "In our tests on 16 gaps under 4 eV, HSE06 with the coupling was 0.2 eV narrower than measured on average, and it can be 1 eV narrower in an ionic crystal.", "Coordinates of k are in the reciprocal axes of the conventional cell."], "caution": "The crystal's structure or ground state is in some doubt; see the notes after the results.", "structure": {"cell": {"a": 4.339, "b": 15.377, "c": 17.187, "beta": 92.87}, "sites": [["Ba", "4e", 0.2469, 0.2144, 0.3304], ["La", "4e", 0.2126, 0.1272, 0.5926], ["Bi", "4e", 0.2339, 0.6235, 0.4702], ["Bi", "4e", 0.2621, 0.5194, 0.701], ["Se", "4e", 0.1809, 0.5396, 0.2006], ["Se", "4e", 0.2116, 0.0802, 0.9104], ["Se", "4e", 0.2602, 0.1672, 0.1318], ["Se", "4e", 0.2624, 0.7088, 0.021], ["Se", "4e", 0.2708, 0.6749, 0.7818], ["Se", "4e", 0.3233, 0.0139, 0.4438]], "relaxed_in": "r²SCAN+rVV10", "starting_structure": "a guess, made by putting other elements into another crystal's structure, and relaxing or resizing it with learned potentials"}, "values": {"band_gap_eV": 0.86, "gap_type": "indirect", "valence_top_at": "zone-boundary point k = (0.5, 0.5, 0)", "conduction_bottom_at": "near k = (0.01, 0.02, 0.44)", "least_direct_gap_eV": 1.44, "least_direct_gap_at": "near k = (0.01, 0.02, 0.44)", "band_gap_with_spin_orbit_eV": 0.58, "least_direct_gap_with_spin_orbit_eV": 1.1}, "ground_state": {"method": "r²SCAN+rVV10", "program": "dft", "energy_above_hull_meV_per_atom": 0, "band_gap_eV": 0.55, "band_gap_with_spin_orbit_eV": 0.31, "magnetic_order": "none"}, "notes_on_the_results": {"notes": ["The remaining notes are on the crystal's structure and ground state.", "The ground state's band edges weren't searched for again with spin–orbit coupling, so its gap with that may be too wide."]}, "run_times": {"this_property": ["HSE06 single point with band energies, 2 runs (40 atoms, 4 k-points): 76 s (bands at 2 k-points) and 2.2 min (bands at 8 k-points) on 32 vCPUs (Intel Xeon).", "HSE06+SOC single point with band energies (40 atoms, 4 k-points, bands at 2 k-points): 14 min on 32 vCPUs (Intel Xeon).", "Together these used 9.4 vCPU-hours."]}}